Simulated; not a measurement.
{"material": "Fm-3m AgCl(110) on Ia-3 La₂O₃(110)", "family": "junctions of semiconductors and insulators", "design": {"substrate": "La2O3 Ia-3", "film": "AgCl", "fit": 1}, "method": "One abrupt interface between two stoichiometric slabs in vacuum, at 0 K, with the film strained to the substrate. Indices are on the axes of each space group's standard setting. Each crystal was relaxed beforehand in r²SCAN+rVV10 in VASP. The learned potential PET-MAD ranked its faces and endings, and with D3 chose the arrangement, and but for magnetic metals and some other magnets set the film's thinning and inner displacements and each slab's far face, which DFT holds as they are. r²SCAN+rVV10 in our DFT code (PAW, 480 eV, dipole correction) relaxed up to 6 Å on each side of the interface, and the same atoms of each slab alone, for up to three pairs of endings. The values are those of the pair with the highest work of separation less the cost of its two cuts, which is the potential's less what the bare slabs gain in DFT. Band edges are those of the unstrained bulk crystals in HSE06, plus any spin–orbit shift from r²SCAN in VASP, lined up by the atoms' potentials in each slab's middle, and followed to the interface along any field there.", "check_against_measurements": {"summary": "The valence offsets were compared with published measurements on 103 pairs, whatever face was measured, and the conduction offsets on 40, many of them derived from measured gaps. They were 0.91 and 0.93 eV off (root mean square). Half of the valence offsets were within 0.38 eV, but 19 missed by over 1 eV, and the worst by 3.9 eV. Sorted afterwards, those with a face that is said to be made neutral by a partly filled plane, or with a warning of a field, did no better than predicting no change, and those with a gap of over 6 eV were about 1.2 eV off. The work and the dipole are unchecked. About a fifth of the library was added after this comparison: most of its magnets, ordered alloys and semimetals, every crystal of over 24 atoms, and those with Pr, Nd or a noble gas.", "properties": {"valence offset": {"bar": "missed, with a mean error in a change of 0.92 eV, against a bar of 0.35 and 1.76 for predicting no change", "least_change_taken_as_resolved": "0.95 eV"}, "conduction offset": {"bar": "missed, with a mean error in a change of 0.70 eV, against a bar of 0.35 and 1.42 for predicting no change", "least_change_taken_as_resolved": "0.95 eV"}}}, "known_limit": "Our DFT code often warns that a k-mesh, which is shifted off Γ, lacks the crystal's symmetry. For 107 bulk crystals with that warning, the HSE06 gaps were within 0.1 eV of VASP's. Its effect on the slabs is untested.", "warnings": ["Only those faces of La₂O₃ that have small cells were tried, so it may have one of lower energy.", "Nothing tests how far the two crystals would react in time, or whether this interface could be grown. Other faces, endings or oxygen contents can give very different values."], "caution": "Some of these results are doubtful; see the notes after them.", "substrate": {"formula": "La2O3", "space_group": "Ia-3", "lattice_lengths_A": [11.335, 11.335, 11.335], "face": "(110)", "cells_in_the_ending": 1, "outer_planes_before_relaxing": "La₃O₄, LaO₂ at 0.4 Å, LaO₃ at 2.0 Å, La₃O₃ at 2.4 Å", "on_the_relaxed_bare_face": "each element's outermost atom lies at a depth of 0.0 Å for La and 0.0 Å for O", "hse06_gap_eV": 4.91, "r2scan_rvv10_gap_without_spin_orbit_coupling_eV": 3.78, "spin_orbit_coupling_included": true, "bare_ionisation_energy_eV": 5.04, "bare_electron_affinity_eV": 0.13}, "film": {"formula": "AgCl", "space_group": "Fm-3m", "lattice_lengths_A": [5.502, 5.502, 5.502], "face": "(110)", "cells_in_the_ending": 1, "outer_planes_before_relaxing": "AgCl, AgCl at 1.9 Å", "on_the_relaxed_bare_face": "each element's outermost atom lies at a depth of 0.0 Å for Cl and 0.4 Å for Ag", "note": "The lattice lengths are the unstrained crystal's, and the bare levels the strained film's.", "hse06_gap_eV": 2.36, "r2scan_rvv10_gap_without_spin_orbit_coupling_eV": 1.42, "spin_orbit_coupling_included": true, "bare_ionisation_energy_eV": 7.04, "bare_electron_affinity_eV": 4.68}, "fit": "4 cells of AgCl(110) on 1 of La₂O₃(110), with [1-11] along [1-1-1], in 90.8 Å² and 196 atoms; the film is strained by +3.0% and +3.0% in the plane and −4.4% along its normal", "values": {"valence_offset_eV": 0.6, "conduction_offset_eV": -1.95, "work_of_separation_J_per_m2": 1.04, "shortest_distance_across_A": 2.13, "interface_dipole_eV": 2.59, "alignment": "straddling (type I), with the lower conduction edge in AgCl and the higher valence edge in AgCl"}, "standard_errors": {}, "definitions": {"valence_offset_eV": "The film's valence edge less the substrate's.", "conduction_offset_eV": "The film's conduction edge less the substrate's.", "work_of_separation_J_per_m2": "The energy to part the interface into two relaxed slabs, with the film still strained.", "shortest_distance_across_A": "The shortest distance between an atom of the substrate and one of the film.", "interface_dipole_eV": "How far joining raises the film's levels against the substrate's, from where a common vacuum level puts them."}, "search": ["the learned potential PET-MAD, with D3's dispersion, relaxed 32 placings of 2 pairs of endings, and has a work of separation of 1.11 J/m² for this one", "La₂O₃ ends, before relaxing and in one cell of its face, in La₃O₄, LaO₂ at 0.4 Å, LaO₃ at 2.0 Å, La₃O₃ at 2.4 Å", "AgCl ends, before relaxing and in one cell of its face, in AgCl, AgCl at 1.9 Å"], "other_endings": ["in the same DFT with La₂O₃ ending in LaO₃, La₃O₃ at 0.4 Å, La₃O₄ at 2.2 Å, LaO₂ at 2.5 Å, which ranks 0.09 J/m² behind: valence offset +0.24 eV, conduction offset −2.31 eV, dipole +2.11 eV and work of separation 0.95 J/m², with a bare ionisation energy of 5.17 eV for La₂O₃ and Ag–O nearest across (its joined cell's furthest atom, of Ag, moved 0.92 Å; less sure, for a rearranged bare slab)"], "bonding": "shortest distance across 2.13 Å (Ag–O, the film's atom first); contacts within 1.17 times their covalent radii and 0.7 Å of both atoms' shortest: Ag–O 4.4 per nm² at 2.13–2.20 Å, Cl–La 8.8 per nm² at 3.03–3.54 Å", "structure": {"cell_A": [[9.816, 0.0, 0.0], [-3.272, 9.255, 0.0], [0.0, 0.0, 53.76]], "symbols": "O La O O La La O O La O La O O O La La O O O La O La O O La La O O La O La O O O La La O O O La O La O O La La O O La O La O O O La La O O O La O La O O La La O O La O La O O O La La O O O La O La O O La La O O La O La O O O La La O O O La Ag Cl Ag Cl Ag Cl Ag Cl Ag Cl Ag Cl Ag Cl Ag Cl Ag Cl Ag Cl Ag Cl Ag Cl Ag Cl Ag Cl Ag Cl Ag Cl Ag Cl Ag Cl Ag Cl Ag Cl Ag Cl Ag Cl Ag Cl Ag Cl Ag Cl Ag Cl Ag Cl Ag Cl Ag Cl Ag Cl Ag Cl Ag Cl Ag Cl Ag Cl Ag Cl Ag Cl Ag Cl Ag Cl Ag Cl Ag Cl Ag Cl Ag Cl Ag Cl Ag Cl Ag Cl Ag Cl Ag Cl Ag Cl", "substrate_atoms": 100, "positions_from_the_learned_potential_A": [[0.89, 4.56, 6.52], [4.71, 0.27, 6.58], [4.1, 2.51, 6.59], [7.11, 6.4, 6.72], [1.66, 2.4, 6.81], [4.95, 6.99, 6.78], [2.65, 7.5, 6.8], [-0.66, 2.12, 7.06], [-1.37, 4.48, 6.97], [2.57, 0.05, 7.13], [1.82, 5.77, 8.3], [5.63, 8.33, 8.46], [5.63, 0.94, 8.55], [4.32, 5.66, 8.5], [4.75, 3.27, 8.68], [-1.8, 7.83, 8.59], [7.13, 3.61, 8.78], [2.26, 3.37, 8.83], [-0.55, 5.78, 8.78], [8.03, 1.32, 8.89], [-0.79, 9.17, 10.38], [4.72, 7.08, 10.48], [2.24, 6.9, 10.44], [-0.53, 2.46, 10.6], [-1.62, 4.64, 10.68], [4.9, 0.01, 10.68], [7.09, 6.81, 10.73], [4.31, 2.36, 10.89], [1.83, 2.19, 10.89], [7.34, 0.05, 10.97], [-1.45, 7.97, 12.43], [7.1, 3.46, 12.5], [4.31, 5.95, 12.52], [-0.55, 5.64, 12.59], [1.82, 6.05, 12.66], [8.37, 1.42, 12.66], [2.23, 3.67, 12.73], [0.9, 8.36, 12.8], [0.9, 0.9, 12.82], [4.72, 3.6, 12.89], [4.17, 9.25, 14.36], [7.99, 4.76, 14.44], [-2.49, 7.17, 14.45], [4.06, 2.02, 14.58], [4.91, 6.94, 14.66], [1.64, 2.31, 14.66], [-0.78, 2.61, 14.75], [2.49, 6.72, 14.88], [1.82, 9.12, 14.89], [5.65, 4.64, 14.97], [8.37, 1.02, 16.44], [2.38, 3.73, 16.51], [-0.9, 5.52, 16.53], [1.04, 0.95, 16.6], [-1.82, 7.83, 16.67], [4.72, 3.21, 16.67], [0.55, 8.24, 16.74], [5.5, 7.94, 16.81], [5.99, 1.17, 16.83], [1.45, 5.92, 16.9], [5.76, 4.56, 18.37], [1.45, 2.45, 18.44], [8.77, 2.27, 18.46], [2.72, 7.07, 18.58], [4.91, 0.0, 18.67], [-1.64, 4.63, 18.67], [3.82, 2.18, 18.76], [-2.23, 6.98, 18.88], [5.09, 6.81, 18.9], [0.78, 4.7, 18.97], [5.08, 3.34, 20.49], [0.53, 8.1, 20.5], [1.06, 1.32, 20.51], [6.0, 1.0, 20.61], [8.36, 1.41, 20.66], [1.82, 6.04, 20.68], [5.52, 8.32, 20.66], [7.44, 3.72, 20.74], [4.15, 5.52, 20.75], [-1.82, 8.25, 20.89], [0.99, 4.6, 22.39], [4.73, 0.11, 22.5], [4.06, 2.46, 22.48], [7.32, 6.73, 22.6], [1.65, 2.31, 22.7], [4.87, 6.95, 22.65], [2.44, 7.23, 22.75], [9.08, 2.02, 22.87], [-1.47, 4.53, 22.82], [-0.92, 9.2, 23.08], [1.84, 5.62, 24.42], [5.62, 8.39, 24.43], [5.76, 0.89, 24.5], [4.2, 5.31, 24.01], [4.73, 3.24, 24.67], [-1.85, 7.82, 24.64], [6.97, 3.45, 24.18], [2.24, 3.31, 24.73], [-0.59, 5.84, 24.6], [7.98, 1.36, 24.79], [2.4, 0.1, 46.91], [7.31, 7.04, 47.24], [-0.86, 5.9, 45.46], [0.77, 8.21, 45.24], [2.4, 0.1, 43.37], [7.31, 7.05, 43.45], [-0.87, 5.89, 41.55], [0.77, 8.21, 41.55], [2.41, 0.11, 39.69], [7.31, 7.05, 39.69], [-0.87, 5.89, 37.83], [0.77, 8.21, 37.83], [2.41, 0.11, 35.97], [7.31, 7.05, 35.97], [-0.87, 5.89, 34.11], [0.77, 8.21, 34.11], [2.41, 0.11, 32.26], [7.31, 7.05, 32.26], [-1.07, 6.04, 30.22], [0.73, 8.24, 30.4], [-1.31, 8.62, 28.66], [7.02, 6.5, 27.94], [-1.04, 4.77, 26.43], [0.53, 7.67, 26.69], [2.4, 7.04, 46.91], [0.77, 4.73, 47.24], [2.42, 3.58, 45.46], [4.05, 5.9, 45.24], [2.4, 7.04, 43.37], [0.77, 4.74, 43.45], [2.41, 3.58, 41.55], [4.04, 5.89, 41.55], [2.41, 7.05, 39.69], [0.77, 4.74, 39.69], [2.41, 3.58, 37.83], [4.04, 5.89, 37.83], [2.41, 7.05, 35.97], [0.77, 4.74, 35.97], [2.41, 3.58, 34.11], [4.04, 5.89, 34.11], [2.41, 7.05, 32.26], [0.77, 4.74, 32.26], [2.52, 3.64, 30.36], [4.13, 6.0, 30.47], [2.0, 6.54, 28.86], [0.42, 4.31, 28.7], [1.47, 3.16, 26.74], [3.61, 5.35, 27.06], [8.94, 2.41, 46.91], [7.31, 0.1, 47.24], [5.69, 8.21, 45.46], [0.77, 1.27, 45.24], [8.94, 2.41, 43.37], [7.31, 0.11, 43.45], [5.68, 8.21, 41.55], [0.77, 1.26, 41.55], [8.95, 2.42, 39.69], [7.31, 0.11, 39.69], [5.68, 8.21, 37.83], [0.77, 1.26, 37.83], [8.95, 2.42, 35.97], [7.31, 0.11, 35.97], [5.68, 8.21, 34.11], [0.77, 1.26, 34.11], [8.95, 2.42, 32.26], [7.31, 0.11, 32.26], [5.86, 8.12, 30.12], [0.85, 1.2, 30.39], [8.48, 1.6, 29.12], [3.79, 8.79, 28.28], [4.91, 7.29, 26.16], [0.54, 0.71, 26.71], [5.67, 4.73, 46.91], [4.04, 2.41, 47.24], [5.69, 1.27, 45.46], [7.32, 3.59, 45.24], [5.67, 4.73, 43.37], [4.04, 2.42, 43.45], [5.68, 1.26, 41.55], [7.31, 3.58, 41.55], [5.68, 4.74, 39.69], [4.04, 2.42, 39.69], [5.68, 1.26, 37.83], [7.31, 3.58, 37.83], [5.68, 4.74, 35.97], [4.04, 2.42, 35.97], [5.68, 1.26, 34.11], [7.31, 3.58, 34.11], [5.68, 4.74, 32.26], [4.04, 2.42, 32.26], [5.7, 1.25, 30.28], [7.3, 3.62, 30.52], [5.24, 4.13, 28.87], [3.74, 1.96, 28.33], [5.17, 0.59, 26.62], [7.13, 2.94, 27.2]], "relaxed_positions_A": [[0.89, 4.56, 6.52], [4.71, 0.27, 6.58], [4.1, 2.51, 6.59], [7.11, 6.4, 6.72], [1.66, 2.4, 6.81], [4.95, 6.99, 6.78], [2.65, 7.5, 6.8], [-0.66, 2.12, 7.06], [-1.37, 4.48, 6.97], [2.57, 0.05, 7.13], [1.82, 5.77, 8.3], [5.63, 8.33, 8.46], [5.63, 0.94, 8.55], [4.32, 5.66, 8.5], [4.75, 3.27, 8.68], [-1.8, 7.83, 8.59], [7.13, 3.61, 8.78], [2.26, 3.37, 8.83], [-0.55, 5.78, 8.78], [8.03, 1.32, 8.89], [-0.79, 9.17, 10.38], [4.72, 7.08, 10.48], [2.24, 6.9, 10.44], [-0.53, 2.46, 10.6], [-1.62, 4.64, 10.68], [4.9, 0.01, 10.68], [7.09, 6.81, 10.73], [4.31, 2.36, 10.89], [1.83, 2.19, 10.89], [7.34, 0.05, 10.97], [-1.45, 7.97, 12.43], [7.1, 3.46, 12.5], [4.31, 5.95, 12.52], [-0.55, 5.64, 12.59], [1.82, 6.05, 12.66], [8.37, 1.42, 12.66], [2.23, 3.67, 12.73], [0.9, 8.36, 12.8], [0.9, 0.9, 12.82], [4.72, 3.6, 12.89], [4.17, 9.25, 14.36], [7.99, 4.76, 14.44], [-2.49, 7.17, 14.45], [4.06, 2.02, 14.58], [4.91, 6.94, 14.66], [1.64, 2.31, 14.66], [-0.78, 2.61, 14.75], [2.49, 6.72, 14.88], [1.82, 9.12, 14.89], [5.65, 4.64, 14.97], [8.37, 1.02, 16.44], [2.38, 3.73, 16.51], [-0.9, 5.52, 16.53], [1.04, 0.95, 16.6], [-1.82, 7.83, 16.67], [4.72, 3.21, 16.67], [0.55, 8.24, 16.74], [5.5, 7.94, 16.81], [5.99, 1.17, 16.83], [1.45, 5.92, 16.9], [5.76, 4.56, 18.37], [1.45, 2.45, 18.44], [8.77, 2.27, 18.46], [2.72, 7.07, 18.58], [4.91, 0.0, 18.67], [-1.64, 4.63, 18.67], [3.82, 2.18, 18.76], [-2.23, 6.98, 18.88], [5.09, 6.81, 18.9], [0.78, 4.7, 18.97], [5.08, 3.34, 20.48], [0.54, 8.1, 20.54], [1.06, 1.32, 20.54], [5.99, 1.0, 20.63], [8.36, 1.42, 20.66], [1.82, 6.05, 20.67], [5.51, 8.32, 20.69], [7.44, 3.74, 20.78], [4.15, 5.54, 20.78], [-1.83, 8.24, 20.89], [0.97, 4.62, 22.42], [4.72, 0.12, 22.5], [4.05, 2.48, 22.51], [7.31, 6.74, 22.64], [1.65, 2.31, 22.72], [4.86, 6.96, 22.66], [2.44, 7.25, 22.78], [9.06, 2.04, 22.91], [-1.47, 4.53, 22.85], [-0.92, 9.22, 23.11], [1.85, 5.64, 24.42], [5.61, 8.4, 24.49], [5.76, 0.89, 24.55], [4.2, 5.33, 24.09], [4.72, 3.24, 24.7], [-1.86, 7.84, 24.65], [6.98, 3.47, 24.27], [2.22, 3.31, 24.79], [-0.59, 5.87, 24.65], [7.98, 1.38, 24.83], [2.41, 0.11, 46.94], [7.32, 7.05, 47.27], [-0.84, 5.91, 45.49], [0.79, 8.22, 45.27], [2.41, 0.11, 43.4], [7.33, 7.06, 43.48], [-0.86, 5.9, 41.58], [0.78, 8.21, 41.58], [2.42, 0.12, 39.73], [7.33, 7.06, 39.73], [-0.86, 5.9, 37.87], [0.78, 8.21, 37.87], [2.42, 0.12, 36.01], [7.33, 7.06, 36.01], [-0.86, 5.9, 34.15], [0.78, 8.21, 34.15], [2.42, 0.12, 32.29], [7.33, 7.06, 32.29], [-1.08, 5.96, 30.26], [0.69, 8.15, 30.48], [-1.27, 8.68, 28.68], [7.02, 6.53, 28.1], [-1.15, 4.76, 26.4], [0.49, 7.65, 26.82], [2.41, 7.05, 46.94], [0.78, 4.74, 47.27], [2.43, 3.59, 45.49], [4.06, 5.91, 45.27], [2.41, 7.05, 43.4], [0.78, 4.74, 43.48], [2.42, 3.59, 41.58], [4.05, 5.9, 41.58], [2.42, 7.06, 39.73], [0.78, 4.74, 39.73], [2.42, 3.59, 37.87], [4.05, 5.9, 37.87], [2.42, 7.06, 36.01], [0.78, 4.74, 36.01], [2.42, 3.59, 34.15], [4.05, 5.9, 34.15], [2.42, 7.06, 32.29], [0.78, 4.74, 32.29], [2.5, 3.53, 30.36], [4.08, 5.92, 30.55], [2.01, 6.56, 28.85], [0.45, 4.29, 28.77], [1.38, 3.23, 26.74], [3.62, 5.33, 27.14], [8.96, 2.42, 46.94], [7.32, 0.11, 47.27], [5.7, 8.22, 45.49], [0.79, 1.28, 45.27], [8.96, 2.42, 43.4], [7.33, 0.12, 43.48], [5.69, 8.21, 41.58], [0.78, 1.27, 41.58], [8.96, 2.43, 39.73], [7.33, 0.12, 39.73], [5.69, 8.21, 37.87], [0.78, 1.27, 37.87], [8.96, 2.43, 36.01], [7.33, 0.12, 36.01], [5.69, 8.21, 34.15], [0.78, 1.27, 34.15], [8.96, 2.43, 32.29], [7.33, 0.12, 32.29], [5.8, 8.06, 30.15], [0.8, 1.12, 30.46], [8.53, 1.62, 29.07], [3.78, 8.79, 28.39], [4.84, 7.25, 26.13], [0.52, 0.72, 26.8], [5.68, 4.74, 46.94], [4.05, 2.42, 47.27], [5.7, 1.28, 45.49], [7.33, 3.6, 45.27], [5.68, 4.74, 43.4], [4.05, 2.43, 43.48], [5.69, 1.27, 41.58], [7.33, 3.59, 41.58], [5.69, 4.74, 39.73], [4.05, 2.43, 39.73], [5.69, 1.27, 37.87], [7.33, 3.59, 37.87], [5.69, 4.74, 36.01], [4.05, 2.43, 36.01], [5.69, 1.27, 34.15], [7.33, 3.59, 34.15], [5.69, 4.74, 32.29], [4.05, 2.43, 32.29], [5.69, 1.18, 30.29], [7.27, 3.55, 30.59], [5.29, 4.16, 28.88], [3.81, 1.92, 28.4], [5.2, 0.5, 26.64], [7.13, 2.94, 27.28]], "largest_force_eV_per_A": 0.051}, "notes_on_the_results": {"warnings": ["The joined cell has rearranged, moving an atom of Ag in AgCl by 1.4 Å, and another search could end elsewhere.", "Alone, the slab of AgCl has rearranged, moving an atom of Ag by 1.5 Å. Its bare levels are that slab's, and the work is measured against it."]}, "run_times": ["structure search with the learned potential PET-MAD and D3 (196 atoms): 440 s on 16 vCPUs (AMD EPYC).", "r²SCAN+rVV10 potentials and edges of a bulk crystal in our DFT code, 2 runs (2 to 40 atoms): 7 to 14 s each on 16 vCPUs (AMD EPYC, Intel Xeon).", "HSE06 band edges of a bulk crystal in our DFT code (40 atoms): 18 s on 60 vCPUs (AMD EPYC).", "HSE06 band edges of a bulk crystal in our DFT code (2 atoms): 9 s on 16 vCPUs (Intel Xeon).", "r²SCAN+rVV10 relaxation of a slab in our DFT code, 5 runs (96 to 196 atoms): 93 to 1,429 s each on 16 vCPUs (AMD EPYC, Intel Xeon).", "r²SCAN+rVV10 single point of a slab in our DFT code, 5 runs (96 to 196 atoms): 49 to 426 s each on 16 vCPUs (Intel Xeon)."]}